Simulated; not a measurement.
{"series": "Adsorption of the compounds MCl4 on bare C54-TiSi₂(001), beyond DFT", "what_changes": "the central atom M", "about": "These values are gathered from the members' own records, and the series may have further members that aren't given here. A pair of members is compared in the methods that have both. The methods disagree on it if two put it in opposite orders, each by more than any stated margin, and it's otherwise too close to tell if one is within that margin. Signs are counted likewise. A percentage is null where the mean size is within the margin. Agreement between methods doesn't show that they're right.", "quantities": [{"quantity": "adsorption energy, in eV", "methods_and_checks": ["Plane-wave PAW DFT, with one adsorbate in a periodic slab's cell. A learned potential proposed the poses, r²SCAN+rVV10 relaxed the best, and the other functionals took its lowest structure, which they relaxed again on metals and left as it was elsewhere, so another form may be lower in them. Each value is for the lowest structure found in which the adsorbate stays whole, counted from the clean slab and the free adsorbate, and is negative for binding. A member that reacted in every start, or in effect in its lowest structure, is missing. Reactions weren't searched for and no barrier was calculated, so a member with no remark on a lower product may be only metastable too. Members can also differ in their cell, as each one's coverage shows, and unlike surfaces in their slab's thickness and in how fully they're ended. The methods beyond DFT are single points on r²SCAN+rVV10's structures. The RPA takes the whole slab and PBEsol's orbitals, and rSE adds renormalised single excitations. A CCSD(T)-corrected value is RPA+rSE's on the slab, or failing that r²SCAN+rVV10's, plus CCSD(T)'s difference from it on a capped cluster."], "members": [{"member": "SiCl4", "note": "0.6 per nm²; Cl bonded to the surface's Ti at 2.81 Å; counted from a metastable form of the clean slab; the search also met a lower product of a reaction, at -2.83 eV in r²SCAN+rVV10; in r²SCAN+rVV10 its class is unchecked against measurements; in RPA its class is unchecked against measurements", "RPA": -0.48, "r²SCAN+rVV10": -0.73, "optB88-vdW": -0.8}, {"member": "HfCl4", "note": "0.6 per nm²; Hf bonded to the surface's Si at 2.61 Å, with 1 Hf–Cl bond much stretched; counted from a metastable form of the clean slab; in r²SCAN+rVV10 its class is unchecked against measurements; its own record has a doubt; in RPA its class is unchecked against measurements", "RPA": -3.22, "r²SCAN+rVV10": -3.5, "rev-vdW-DF2": -3.35, "optB88-vdW": -3.37}], "agreement": {"margin": 0.05, "all methods": {"on_each_member's_sign": {"agree": 2, "disagree": 0}, "on_each_pair's_order": {"agree": 1, "disagree": 0}}, "r²SCAN+rVV10 against RPA": {"on_each_member's_sign": {"agree": 2, "disagree": 0}, "on_each_pair's_order": {"agree": 1, "disagree": 0}, "mean_difference": -0.265, "mean_absolute_difference_as_percent_of_the_mean_size": 14.3, "mean_absolute_difference_in_changes_between_members_as_percent_of_their_mean_size": 1.1}, "optB88-vdW against RPA": {"on_each_member's_sign": {"agree": 2, "disagree": 0}, "on_each_pair's_order": {"agree": 1, "disagree": 0}, "mean_difference": -0.235, "mean_absolute_difference_as_percent_of_the_mean_size": 12.7, "mean_absolute_difference_in_changes_between_members_as_percent_of_their_mean_size": 6.2}}}]}